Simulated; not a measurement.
{"material": "P6/mmm NbB₂(0001) on 6H SiC(0001)B", "family": "metals on semiconductors and insulators", "design": {"substrate": "SiC 6H", "film": "NbB2", "fit": 1}, "method": "One abrupt interface between two stoichiometric slabs in vacuum, at 0 K, with the film strained to the substrate. Indices are on the axes of each space group's standard setting. Each crystal was relaxed beforehand in r²SCAN+rVV10 in VASP. The learned potential PET-MAD ranked its faces and endings, and with D3 chose the arrangement, and but for magnetic metals and some other magnets set the film's thinning and inner displacements and each slab's far face, which DFT holds as they are. r²SCAN+rVV10 in our DFT code (PAW, 480 eV, dipole correction) relaxed up to 6 Å on each side of the interface, and the same atoms of each slab alone, for up to three pairs of endings. The values are those of the pair with the highest work of separation less the cost of its two cuts, which is the potential's less what the bare slabs gain in DFT. Band edges are those of the unstrained bulk crystals in HSE06, plus any spin–orbit shift from r²SCAN in VASP, lined up by the atoms' potentials in each slab's middle, and followed to the interface along any field there.", "check_against_measurements": {"summary": "The barriers were compared with published measurements on 249 pairs, whatever face was measured and with a pair's two barriers related by its measured gap, and were 0.45 eV off for electrons and 0.53 for holes (root mean square), with the largest misses on wide gaps. Their differences between two substrates under one metal beat predicting none, though for electrons only narrowly without the gaps of over 5 eV, but those between two metals on one substrate didn't: they were 0.44 eV off against 0.38, though 70% of those measured at 0.2 eV or more had the right sign. The works were compared with those of 62 pairs, mostly from liquid drops on ceramics or glass and then raised by 28% (the median by which the solid metals' calculated surface energies exceed their liquids' measured surface tensions), and were 0.76 J/m² too high on average, most of all on nitrides, SiC and diamond, and their differences were worse than predicting none (1.04 against 0.54 J/m²). The dipole is unchecked. Where two metals' barriers were calculated to differ by 0.65 eV or more, the measured difference was typically a third of that, so a ranking of metals is the calculation's, and may not hold in real contacts. The 25 electron barriers that were calculated at 0.6 eV or less, with 1.5 eV or more for holes, were 0.5 eV too low on average. About a fifth of the library was added after this comparison: most of its magnets, ordered alloys and semimetals, every crystal of over 24 atoms, and those with Pr, Nd or a noble gas. Eleven electron barriers with those metals, seven of them Cr's, were then 0.77 eV off, or 0.43 without Cr on BN, which was 2.2 eV too low. Three more were stopped unfinished.", "properties": {"electron barrier": {"bar": "missed, with an error in a change of substrate of 0.63 eV, against a bar of 0.40 and 1.31 for predicting no change", "least_change_taken_as_resolved": "0.65 eV"}, "hole barrier": {"bar": "missed, with an error in a change of substrate of 0.80 eV, against a bar of 0.40 and 1.71 for predicting no change", "least_change_taken_as_resolved": "0.8 eV"}}, "failed": {"a barrier's change between two metals on one substrate": "an error of 0.44 eV, against a bar of 0.40 and 0.38 for predicting no change", "work of separation": "an error in a change of 1.04 J/m², against a bar of 0.45 and 0.54 for predicting no change"}}, "known_limit": "Against measurements of liquid metals on crystals with a gap, this method's works of separation did worse than predicting no change. They are those of ideal, clean faces, and can be many times the measured ones, above all on diamond, SiC and nitrides.", "warnings": ["Nothing tests how far the two crystals would react in time, or whether this interface could be grown. Other faces, endings or oxygen contents can give very different values."], "caution": "Some of these results are doubtful; see the notes after them.", "substrate": {"formula": "SiC", "space_group": "P6_3mc (6H)", "lattice_lengths_A": [3.074, 3.074, 15.086], "face": "(0001)B", "cells_in_the_ending": 4, "outer_planes_before_relaxing": "C₃, Si₄ at 0.6 Å, C₄ at 2.5 Å", "on_the_relaxed_bare_face": "each element's outermost atom lies at a depth of 0.0 Å for C and 0.5 Å for Si", "hse06_gap_eV": 2.91, "r2scan_rvv10_gap_without_spin_orbit_coupling_eV": 2.36, "spin_orbit_coupling_included": false, "bare_ionisation_energy_eV": 7.38, "bare_electron_affinity_eV": 4.46}, "film": {"formula": "NbB2", "space_group": "P6/mmm", "lattice_lengths_A": [3.098, 3.098, 3.32], "face": "(0001)", "cells_in_the_ending": 1, "outer_planes_before_relaxing": "Nb, B₂ at 1.7 Å", "on_the_relaxed_bare_face": "each element's outermost atom lies at a depth of 0.0 Å for Nb and 1.5 Å for B", "note": "The lattice lengths are the unstrained crystal's, and the bare levels the strained film's.", "bare_work_function_eV": 4.63}, "fit": "4 cells of NbB₂(0001) on 4 of SiC(0001)B, with [2-1-10] along [11-20], in 32.7 Å² and 120 atoms; the film is strained by −0.8% and −0.8% in the plane and +0.8% along its normal", "values": {"electron_barrier_eV": 0.58, "hole_barrier_eV": 2.33, "work_of_separation_J_per_m2": 5.57, "shortest_distance_across_A": 2.37, "interface_dipole_eV": -0.41}, "standard_errors": {}, "definitions": {"electron_barrier_eV": "The substrate's conduction edge less the Fermi level.", "hole_barrier_eV": "The Fermi level less the substrate's valence edge.", "work_of_separation_J_per_m2": "The energy to part the interface into two relaxed slabs, with the film still strained.", "shortest_distance_across_A": "The shortest distance between an atom of the substrate and one of the film.", "interface_dipole_eV": "How far joining raises the film's levels against the substrate's, from where a common vacuum level puts them."}, "search": ["the learned potential PET-MAD, with D3's dispersion, relaxed 48 placings of 6 pairs of endings, and has a work of separation of 5.81 J/m² for this one", "SiC(0001)B is made neutral by a partly filled outer plane, and ends, before relaxing and in 4 cells of its face, in C₃, Si₄ at 0.6 Å, C₄ at 2.5 Å", "NbB₂ ends, before relaxing and in one cell of its face, in Nb, B₂ at 1.7 Å"], "other_endings": [], "bonding": "shortest distance across 2.37 Å (Nb–C, the film's atom first); contacts within 1.17 times their covalent radii and 0.7 Å of both atoms' shortest: Nb–C 27.5 per nm² at 2.37–2.41 Å, Nb–Si 36.7 per nm² at 2.71–2.88 Å", "structure": {"cell_A": [[6.149, 0.0, 0.0], [-3.074, 5.325, 0.0], [0.0, 0.0, 48.0]], "symbols": "C Si Si Si Si C C C C Si Si Si Si C C C C Si Si Si Si C C C C Si Si Si Si C C C C Si Si Si Si C C C C Si Si Si Si C C C C Si Si Si Si C C C C Si Si Si Si C C C C Si Si Si Si C C C B B Nb B B Nb B B Nb B B Nb B B Nb B B Nb B B Nb B B Nb B B Nb B B Nb B B Nb B B Nb B B Nb B B Nb B B Nb B B Nb", "substrate_atoms": 72, "positions_from_the_learned_potential_A": [[-1.54, 4.44, 6.63], [4.61, 0.89, 7.26], [3.13, 3.59, 7.52], [1.54, 0.82, 7.51], [-0.06, 3.59, 7.52], [1.54, 4.45, 7.97], [3.09, 1.77, 7.97], [-1.54, 4.44, 8.33], [-0.01, 1.77, 7.97], [1.54, 4.44, 9.95], [3.08, 1.77, 9.94], [-1.54, 4.44, 10.11], [-0.01, 1.77, 9.95], [6.13, 0.01, 10.6], [4.61, 2.64, 10.6], [3.09, 0.01, 10.6], [1.54, 2.66, 10.55], [0.0, 0.0, 12.49], [-1.54, 2.66, 12.49], [3.07, -0.0, 12.49], [1.54, 2.66, 12.49], [1.54, 4.44, 13.12], [3.07, 1.77, 13.12], [-1.54, 4.44, 13.12], [-0.0, 1.77, 13.12], [1.54, 4.44, 15.01], [3.07, 1.77, 15.01], [-1.54, 4.44, 15.01], [-0.0, 1.77, 15.01], [4.61, 0.89, 15.63], [3.07, 3.55, 15.63], [1.54, 0.89, 15.63], [-0.0, 3.55, 15.63], [4.61, 0.89, 17.52], [3.07, 3.55, 17.52], [1.54, 0.89, 17.52], [-0.0, 3.55, 17.52], [0.0, 0.0, 18.14], [-1.54, 2.66, 18.14], [3.07, -0.0, 18.14], [1.54, 2.66, 18.14], [0.0, 0.0, 20.03], [-1.54, 2.66, 20.03], [3.07, -0.0, 20.03], [1.54, 2.66, 20.03], [4.61, 0.89, 20.67], [3.07, 3.55, 20.67], [1.54, 0.89, 20.67], [-0.0, 3.55, 20.67], [4.61, 0.89, 22.55], [3.07, 3.55, 22.55], [1.54, 0.89, 22.55], [-0.0, 3.55, 22.55], [1.54, 4.44, 23.18], [3.07, 1.77, 23.19], [-1.54, 4.44, 23.19], [0.0, 1.77, 23.19], [1.54, 4.44, 25.04], [3.07, 1.77, 25.05], [-1.54, 4.44, 25.05], [0.0, 1.77, 25.05], [3.06, 5.31, 25.69], [4.61, 2.66, 25.64], [0.01, 5.32, 25.69], [1.54, 2.68, 25.69], [3.03, 5.3, 27.58], [-1.54, 2.66, 27.48], [0.05, 5.3, 27.58], [1.54, 2.72, 27.57], [3.08, 1.78, 28.16], [-1.54, 4.43, 28.16], [-0.01, 1.78, 28.16], [-0.0, 5.32, 41.37], [-1.54, 4.43, 41.37], [1.54, 0.88, 39.73], [0.0, 5.32, 38.05], [-1.54, 4.44, 38.05], [1.54, 0.89, 36.38], [0.0, 5.32, 34.71], [-1.54, 4.44, 34.71], [1.54, 0.89, 33.03], [0.0, 5.32, 31.39], [-1.54, 4.44, 31.35], [1.54, 0.89, 29.81], [3.07, 5.32, 41.37], [1.54, 4.43, 41.37], [4.61, 0.88, 39.73], [3.07, 5.32, 38.05], [1.54, 4.44, 38.05], [4.61, 0.89, 36.38], [3.07, 5.32, 34.71], [1.54, 4.44, 34.71], [4.61, 0.89, 33.03], [3.07, 5.32, 31.39], [1.54, 4.44, 31.34], [4.61, 0.85, 29.73], [1.54, 2.66, 41.37], [-0.0, 1.77, 41.37], [-0.0, 3.55, 39.73], [1.54, 2.66, 38.05], [-0.0, 1.77, 38.05], [0.0, 3.55, 36.38], [1.54, 2.66, 34.71], [0.0, 1.77, 34.71], [0.0, 3.55, 33.03], [1.54, 2.67, 31.39], [-0.0, 1.77, 31.35], [0.03, 3.57, 29.73], [4.61, 2.66, 41.37], [3.07, 1.77, 41.37], [3.07, 3.55, 39.73], [4.61, 2.66, 38.05], [3.07, 1.77, 38.05], [3.07, 3.55, 36.38], [4.61, 2.66, 34.71], [3.07, 1.77, 34.71], [3.08, 3.55, 33.03], [4.61, 2.66, 31.33], [3.07, 1.77, 31.35], [3.04, 3.57, 29.73]], "relaxed_positions_A": [[-1.54, 4.44, 6.63], [4.61, 0.89, 7.26], [3.13, 3.59, 7.52], [1.54, 0.82, 7.51], [-0.06, 3.59, 7.52], [1.54, 4.45, 7.97], [3.09, 1.77, 7.97], [-1.54, 4.44, 8.33], [-0.01, 1.77, 7.97], [1.54, 4.44, 9.95], [3.08, 1.77, 9.94], [-1.54, 4.44, 10.11], [-0.01, 1.77, 9.95], [6.13, 0.01, 10.6], [4.61, 2.64, 10.6], [3.09, 0.01, 10.6], [1.54, 2.66, 10.55], [0.0, 0.0, 12.49], [-1.54, 2.66, 12.49], [3.07, 0.0, 12.49], [1.54, 2.66, 12.49], [1.54, 4.44, 13.12], [3.07, 1.77, 13.12], [-1.54, 4.44, 13.12], [0.0, 1.77, 13.12], [1.54, 4.44, 15.01], [3.07, 1.77, 15.01], [-1.54, 4.44, 15.01], [0.0, 1.77, 15.01], [4.61, 0.89, 15.63], [3.07, 3.55, 15.63], [1.54, 0.89, 15.63], [0.0, 3.55, 15.63], [4.61, 0.89, 17.52], [3.07, 3.55, 17.52], [1.54, 0.89, 17.52], [0.0, 3.55, 17.52], [0.0, 0.0, 18.14], [-1.54, 2.66, 18.14], [3.07, 0.0, 18.14], [1.54, 2.66, 18.14], [0.0, 0.0, 20.03], [-1.54, 2.66, 20.03], [3.07, 0.0, 20.03], [1.54, 2.66, 20.03], [4.61, 0.89, 20.67], [3.07, 3.55, 20.67], [1.54, 0.89, 20.67], [0.0, 3.55, 20.67], [4.61, 0.89, 22.55], [3.07, 3.55, 22.55], [1.54, 0.89, 22.55], [0.0, 3.55, 22.55], [1.54, 4.44, 23.16], [3.07, 1.77, 23.18], [-1.54, 4.44, 23.18], [0.0, 1.77, 23.18], [1.54, 4.44, 25.04], [3.07, 1.77, 25.07], [-1.54, 4.45, 25.07], [0.01, 1.77, 25.07], [3.06, 5.32, 25.69], [4.61, 2.66, 25.64], [0.02, 5.32, 25.69], [1.54, 2.68, 25.69], [2.98, 5.27, 27.6], [-1.54, 2.66, 27.5], [0.08, 5.28, 27.6], [1.54, 2.77, 27.6], [3.08, 1.78, 28.16], [-1.54, 4.43, 28.16], [-0.01, 1.78, 28.16], [-0.01, 5.33, 41.36], [-1.54, 4.44, 41.36], [1.53, 0.89, 39.72], [-0.01, 5.33, 38.04], [-1.54, 4.44, 38.04], [1.53, 0.89, 36.37], [-0.01, 5.33, 34.7], [-1.54, 4.44, 34.7], [1.53, 0.89, 33.03], [-0.0, 5.33, 31.39], [-1.54, 4.45, 31.35], [1.53, 0.89, 29.78], [3.07, 5.33, 41.36], [1.53, 4.44, 41.36], [4.6, 0.89, 39.72], [3.07, 5.33, 38.04], [1.53, 4.44, 38.04], [4.61, 0.89, 36.37], [3.07, 5.33, 34.7], [1.53, 4.44, 34.7], [4.61, 0.9, 33.04], [3.06, 5.33, 31.38], [1.53, 4.44, 31.31], [4.61, 0.85, 29.71], [1.53, 2.66, 41.36], [-0.01, 1.77, 41.36], [-0.01, 3.55, 39.72], [1.53, 2.66, 38.04], [-0.01, 1.78, 38.04], [-0.01, 3.55, 36.37], [1.53, 2.67, 34.7], [-0.01, 1.78, 34.7], [-0.01, 3.55, 33.04], [1.53, 2.67, 31.38], [0.0, 1.77, 31.35], [0.03, 3.57, 29.71], [4.6, 2.66, 41.36], [3.07, 1.77, 41.36], [3.07, 3.55, 39.72], [4.61, 2.66, 38.04], [3.07, 1.78, 38.04], [3.07, 3.55, 36.37], [4.61, 2.67, 34.7], [3.07, 1.78, 34.7], [3.08, 3.55, 33.04], [4.6, 2.67, 31.32], [3.06, 1.78, 31.35], [3.03, 3.57, 29.71]], "largest_force_eV_per_A": 0.047}, "notes_on_the_results": {"warnings": ["The slab of SiC carries a field, by which its levels are put 0.30 eV higher at the interface than in its middle. The values are less sure for that.", "Alone, the slab of SiC has states deep in its gap, as a face that isn't fully reconstructed does. Its bare levels, the dipole and the work may therefore be far from a real surface's, and so may the line-up where the crystals hardly bond."]}, "run_times": ["structure search with the learned potential PET-MAD and D3 (120 atoms): 419 s on 16 vCPUs (AMD EPYC).", "r²SCAN+rVV10 potentials and edges of a bulk crystal in our DFT code (12 atoms): 10 s on 16 vCPUs (AMD EPYC).", "HSE06 band edges of a bulk crystal in our DFT code (12 atoms): 13 s on 16 vCPUs (Intel Xeon).", "r²SCAN+rVV10 relaxation of a slab in our DFT code, 3 runs (48 to 120 atoms): 54 to 504 s each on 16 vCPUs (Intel Xeon).", "r²SCAN+rVV10 single point of a slab in our DFT code, 3 runs (48 to 120 atoms): 45 to 185 s each on 16 vCPUs (Intel Xeon)."]}